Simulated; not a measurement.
{"material": "amorphous Si₄₈La₄₇Ti₅ oxide", "family": "silicate, aluminate and oxynitride glasses", "design": {"Al": 0, "Mg": 0, "Sr": 0, "La": 47, "Y": 0, "Sc": 0, "Ta": 0, "Ti": 5, "nitrogen": 0}, "nominal_atomic_percent": {"Si": 17.36, "La": 17.0, "Ti": 1.81, "O": 63.83}, "method": "One small cell of this glass, which a learned potential quenched from the melt. r²SCAN in the DFT code relaxed the atoms without spin, in a cell whose volume the potential had set, and HSE06 was run on the result. A gap lies between a cell's highest filled and lowest empty levels at Γ, so tail and defect states count. The formation energy is from the elements' crystals and O₂ and N₂ molecules, with no correction. The quench is many orders of magnitude faster than any real melt's, and the glass has no hydrogen or pores, so a deposited film may be denser or lighter. This composition may crystallise or unmix when it is really melted.", "check_against_measurements": "None of these values has been checked against measurements.", "atoms_in_the_cell": {"La": 14, "O": 53, "Si": 14, "Ti": 2}, "shows_crystalline_order": false, "formation_energy_ev_per_atom": -3.346, "r2scan_gap_ev": 4.199, "hse06_gap_ev": 5.509, "relaxation": {"converged": true, "steps": 10, "energy_change_ev": -0.178, "largest_force_left_ev_per_angstrom": 0.051}, "structure_from_the_learned_potential": {"cubic_cell_side_angstrom": 10.658, "positions_angstrom": {"La": [[2.516, 3.955, 10.075], [9.747, 6.326, 8.756], [9.59, 8.983, 1.377], [4.591, 6.779, 4.871], [6.634, 4.062, 7.927], [7.654, 9.357, 8.816], [3.849, 2.736, 5.595], [6.239, 3.766, 2.404], [3.784, 7.509, 8.843], [2.405, 10.605, 0.369], [0.744, 7.403, 4.909], [9.509, 2.011, 0.136], [1.512, 0.59, 4.346], [9.794, 3.767, 5.038]], "O": [[8.611, 5.142, 6.809], [3.665, 1.806, 9.879], [3.0, 8.282, 0.809], [4.53, 8.586, 6.706], [8.566, 0.111, 6.407], [2.942, 4.074, 7.341], [3.844, 0.294, 5.367], [7.518, 5.462, 9.595], [8.829, 3.594, 2.438], [2.826, 7.497, 3.52], [6.016, 5.757, 6.476], [9.064, 6.695, 4.51], [6.043, 5.66, 1.164], [2.033, 9.453, 6.4], [1.839, 2.902, 4.203], [7.527, 8.06, 2.678], [6.713, 8.094, 5.06], [3.826, 10.603, 8.049], [7.825, 10.566, 0.468], [5.244, 0.385, 1.305], [1.922, 8.955, 9.042], [5.133, 2.22, 7.642], [0.387, 4.844, 3.042], [5.988, 7.67, 9.825], [8.062, 7.618, 7.422], [2.519, 3.048, 1.526], [10.332, 9.55, 4.626], [0.188, 0.309, 1.014], [0.115, 7.993, 7.259], [2.806, 6.592, 6.471], [0.657, 5.204, 6.213], [10.108, 2.291, 7.075], [0.748, 7.823, 2.201], [6.921, 5.603, 3.796], [1.876, 1.584, 6.65], [8.312, 1.44, 8.704], [8.984, 6.149, 1.918], [9.268, 8.243, 9.952], [3.952, 4.534, 3.787], [5.411, 9.673, 3.443], [9.851, 1.399, 4.469], [0.924, 2.191, 9.261], [1.598, 5.793, 8.695], [7.715, 2.647, 6.291], [5.861, 0.425, 9.513], [7.913, 10.293, 3.886], [0.236, 10.64, 7.998], [10.371, 4.343, 0.383], [4.853, 5.358, 9.466], [5.163, 1.829, 3.499], [2.45, 5.745, 1.551], [3.107, 0.195, 2.674], [6.908, 2.365, 0.503]], "Si": [[1.021, 9.218, 7.738], [6.847, 9.081, 3.812], [1.988, 5.349, 7.139], [8.061, 6.573, 3.204], [8.591, 1.61, 7.135], [4.605, 1.192, 8.745], [9.873, 4.732, 1.879], [6.148, 6.08, 10.279], [0.756, 1.551, 7.782], [3.654, 9.915, 6.566], [6.482, 0.818, 0.352], [9.162, 10.656, 4.862], [4.712, 0.403, 2.873], [2.305, 7.344, 1.944]], "Ti": [[7.654, 6.562, 6.069], [2.326, 4.18, 2.865]]}}, "structure_relaxed_by_dft": {"cubic_cell_side_angstrom": 10.658, "positions_angstrom": {"La": [[2.511, 3.977, 10.096], [9.73, 6.319, 8.707], [9.541, 9.001, 1.348], [4.567, 6.831, 4.859], [6.628, 4.01, 7.925], [7.572, 9.324, 8.789], [3.837, 2.75, 5.627], [6.179, 3.773, 2.418], [3.765, 7.48, 8.952], [2.336, 10.462, 0.404], [0.74, 7.378, 4.95], [9.477, 2.067, 0.152], [1.538, 0.592, 4.395], [9.846, 3.737, 4.992]], "O": [[8.59, 5.113, 6.799], [3.555, 1.735, 9.937], [3.243, 8.2, 0.741], [4.506, 8.554, 6.759], [8.603, 0.103, 6.395], [2.964, 4.124, 7.335], [3.854, 0.278, 5.423], [7.541, 5.401, 9.575], [8.908, 3.611, 2.421], [2.746, 7.423, 3.458], [5.991, 5.71, 6.445], [9.07, 6.688, 4.536], [6.098, 5.642, 1.154], [2.026, 9.467, 6.457], [1.806, 2.942, 4.232], [7.53, 8.048, 2.708], [6.718, 8.088, 5.1], [3.804, 10.55, 8.121], [7.837, 10.578, 0.405], [5.276, 0.33, 1.331], [1.84, 8.911, 9.107], [5.048, 2.225, 7.709], [0.428, 4.93, 3.069], [6.028, 7.629, 9.808], [8.025, 7.559, 7.44], [2.669, 3.103, 1.6], [10.347, 9.549, 4.581], [0.148, 0.341, 0.97], [0.074, 8.048, 7.249], [2.732, 6.598, 6.369], [0.609, 5.206, 6.283], [10.105, 2.268, 6.999], [0.884, 8.041, 1.843], [6.957, 5.585, 3.812], [1.907, 1.618, 6.694], [8.239, 1.554, 8.645], [9.044, 6.188, 1.942], [9.209, 8.25, 9.908], [3.973, 4.561, 3.821], [5.399, 9.629, 3.476], [9.859, 1.383, 4.405], [0.823, 2.331, 9.225], [1.643, 5.845, 8.699], [7.713, 2.628, 6.188], [5.836, 0.46, 9.531], [7.905, 10.294, 3.884], [0.276, 0.03, 8.05], [10.453, 4.396, 0.407], [4.861, 5.325, 9.498], [5.154, 1.784, 3.52], [2.454, 5.74, 1.451], [3.112, 0.138, 2.69], [6.893, 2.351, 0.571]], "Si": [[0.997, 9.243, 7.778], [6.854, 9.063, 3.845], [1.982, 5.375, 7.145], [8.087, 6.564, 3.218], [8.579, 1.622, 7.081], [4.532, 1.179, 8.8], [9.934, 4.773, 1.892], [6.18, 6.042, 10.262], [0.747, 1.601, 7.784], [3.647, 9.899, 6.62], [6.475, 0.81, 0.363], [9.177, 10.649, 4.837], [4.716, 0.37, 2.883], [2.373, 7.34, 1.83]], "Ti": [[7.635, 6.501, 6.074], [2.364, 4.227, 2.887]]}}, "run_times": ["a learned potential's quench at 7 K/ps in LAMMPS, 4 melts to a run, 4 runs (398 to 401 atoms): 3,595 to 5,019 s each on 4 vCPUs (AMD EPYC).", "a learned potential's quench of 6 small cells in LAMMPS (80 atoms): 300 s on 4 vCPUs (AMD EPYC).", "r²SCAN relaxation, 6 runs (78 to 83 atoms): 42 to 97 s each on 16 vCPUs (AMD EPYC, Intel Xeon).", "r²SCAN single point, 6 runs (78 to 83 atoms): 9 to 14 s each on 16 vCPUs (AMD EPYC).", "HSE06 single point, 6 runs (78 to 83 atoms): 18 to 38 s each on 16 vCPUs (AMD EPYC)."]}